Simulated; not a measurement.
{"material": "amorphous Si₉₅Sc₅ oxide", "family": "silicate, aluminate and oxynitride glasses", "design": {"Al": 0, "Mg": 0, "Sr": 0, "La": 0, "Y": 0, "Sc": 5, "Ta": 0, "Ti": 0, "nitrogen": 0}, "nominal_atomic_percent": {"Si": 31.93, "Sc": 1.68, "O": 66.39}, "method": "One small cell of this glass, which a learned potential quenched from the melt. r²SCAN in the DFT code relaxed the atoms without spin, in a cell whose volume the potential had set, and HSE06 was run on the result. A gap lies between a cell's highest filled and lowest empty levels at Γ, so tail and defect states count. The formation energy is from the elements' crystals and O₂ and N₂ molecules, with no correction. The quench is many orders of magnitude faster than any real melt's, and the glass has no hydrogen or pores, so a deposited film may be denser or lighter. This composition may crystallise or unmix when it is really melted.", "check_against_measurements": "None of these values has been checked against measurements.", "atoms_in_the_cell": {"O": 53, "Sc": 2, "Si": 25}, "shows_crystalline_order": false, "formation_energy_ev_per_atom": -2.964, "r2scan_gap_ev": 4.933, "hse06_gap_ev": 6.187, "relaxation": {"converged": true, "steps": 12, "energy_change_ev": -0.158, "largest_force_left_ev_per_angstrom": 0.051}, "structure_from_the_learned_potential": {"cubic_cell_side_angstrom": 10.696, "positions_angstrom": {"O": [[9.305, 10.014, 2.93], [5.193, 8.647, 7.955], [1.363, 8.336, 7.117], [7.226, 0.913, 2.528], [0.737, 1.6, 8.569], [7.667, 5.236, 0.929], [5.451, 6.499, 1.931], [5.262, 9.523, 10.406], [3.342, 3.046, 0.475], [9.549, 4.013, 7.377], [6.857, 9.559, 4.025], [7.112, 4.182, 6.468], [1.706, 5.056, 10.69], [6.496, 7.226, 10.413], [2.927, 8.869, 9.272], [2.348, 4.498, 2.503], [7.814, 9.448, 9.707], [0.978, 7.093, 9.281], [4.235, 0.364, 8.505], [0.48, 9.659, 9.319], [0.944, 6.525, 3.568], [7.268, 9.133, 1.484], [5.284, 2.388, 7.06], [4.051, 6.5, 4.01], [1.041, 9.076, 2.521], [6.487, 7.46, 5.952], [4.888, 0.601, 3.639], [4.013, 6.794, 6.522], [0.725, 0.947, 3.4], [7.614, 4.418, 9.093], [6.259, 2.625, 4.467], [5.3, 4.7, 0.076], [9.5, 2.29, 2.517], [9.264, 0.484, 8.347], [8.131, 9.089, 7.156], [2.236, 5.157, 5.214], [8.982, 3.067, 0.123], [4.581, 8.817, 2.88], [4.682, 4.393, 5.52], [8.2, 6.387, 7.577], [9.828, 1.878, 5.267], [5.494, 2.252, 9.804], [2.831, 7.26, 1.828], [0.295, 6.988, 1.106], [9.825, 5.434, 10.108], [9.203, 7.382, 5.448], [5.487, 2.656, 1.848], [10.195, 0.809, 0.2], [0.819, 2.874, 1.05], [0.394, 3.743, 3.996], [0.32, 9.524, 4.917], [6.782, 0.579, 8.076], [4.638, 9.253, 5.459]], "Sc": [[10.122, 2.186, 7.172], [0.408, 7.742, 5.536]], "Si": [[10.044, 2.234, 0.991], [1.458, 4.92, 3.797], [8.527, 4.55, 10.422], [6.704, 8.815, 0.008], [6.214, 5.914, 0.641], [4.362, 9.527, 9.041], [7.939, 10.191, 8.297], [0.524, 6.127, 10.448], [8.021, 7.587, 6.495], [4.955, 3.136, 0.373], [7.72, 10.071, 2.728], [8.145, 4.767, 7.586], [10.456, 2.22, 3.838], [5.229, 9.751, 4.029], [1.286, 7.523, 2.235], [5.073, 8.042, 6.473], [3.783, 5.694, 5.358], [1.449, 8.508, 8.695], [5.439, 1.453, 8.381], [10.63, 0.461, 9.357], [5.956, 1.744, 3.118], [4.244, 7.273, 2.629], [2.073, 3.855, 1.0], [0.15, 10.104, 3.451], [5.863, 3.355, 5.878]]}}, "structure_relaxed_by_dft": {"cubic_cell_side_angstrom": 10.696, "positions_angstrom": {"O": [[9.286, 10.018, 2.876], [5.239, 8.671, 7.916], [1.33, 8.251, 7.047], [7.21, 0.935, 2.483], [0.709, 1.615, 8.453], [7.633, 5.199, 0.964], [5.386, 6.48, 1.888], [5.237, 9.485, 10.368], [3.32, 3.066, 0.376], [9.64, 3.993, 7.477], [6.857, 9.6, 4.003], [7.26, 3.99, 6.509], [1.751, 5.205, 0.105], [6.514, 7.2, 10.417], [2.936, 8.822, 9.156], [2.449, 4.427, 2.511], [7.803, 9.403, 9.687], [0.926, 7.134, 9.305], [4.21, 0.359, 8.488], [0.518, 9.685, 9.226], [0.966, 6.347, 3.638], [7.22, 9.149, 1.461], [5.28, 2.349, 7.015], [4.068, 6.517, 4.034], [0.92, 8.838, 3.189], [6.493, 7.455, 5.913], [4.876, 0.609, 3.608], [4.007, 6.823, 6.525], [0.693, 0.901, 3.438], [7.656, 4.505, 9.11], [6.255, 2.623, 4.429], [5.294, 4.692, 0.034], [9.533, 2.29, 2.456], [9.243, 0.469, 8.345], [8.142, 9.053, 7.14], [2.402, 4.973, 5.222], [8.982, 3.06, 0.073], [4.613, 8.826, 2.86], [4.896, 4.499, 5.579], [8.235, 6.343, 7.465], [9.694, 1.931, 5.185], [5.487, 2.253, 9.759], [2.78, 7.332, 1.926], [0.295, 7.155, 1.176], [9.852, 5.474, 10.26], [9.193, 7.408, 5.342], [5.438, 2.647, 1.807], [10.277, 0.837, 0.142], [0.814, 2.964, 1.001], [0.499, 3.644, 4.004], [10.589, 9.842, 5.238], [6.762, 0.545, 8.068], [4.642, 9.263, 5.436]], "Sc": [[10.042, 2.153, 7.104], [0.348, 7.971, 5.407]], "Si": [[10.073, 2.25, 0.93], [1.581, 4.8, 3.832], [8.541, 4.572, 10.46], [6.684, 8.797, 10.679], [6.2, 5.892, 0.632], [4.361, 9.517, 8.992], [7.939, 10.16, 8.279], [0.531, 6.233, 10.541], [8.039, 7.576, 6.427], [4.935, 3.132, 0.322], [7.693, 10.093, 2.692], [8.223, 4.735, 7.595], [10.435, 2.211, 3.808], [5.232, 9.768, 4.013], [1.251, 7.446, 2.417], [5.087, 8.05, 6.44], [3.862, 5.682, 5.385], [1.438, 8.493, 8.615], [5.426, 1.43, 8.347], [10.652, 0.481, 9.285], [5.937, 1.753, 3.08], [4.235, 7.284, 2.646], [2.1, 3.905, 0.988], [10.687, 10.151, 3.687], [5.941, 3.32, 5.876]]}}, "run_times": ["a learned potential's quench at 7 K/ps in LAMMPS, 4 melts to a run, 4 runs (399 to 401 atoms): 3,513 to 3,646 s each on 4 vCPUs (AMD EPYC).", "a learned potential's quench of 6 small cells in LAMMPS (80 atoms): 211 s on 4 vCPUs (AMD EPYC).", "r²SCAN relaxation, 6 runs (80 atoms): 40 to 114 s each on 16 vCPUs (AMD EPYC, Intel Xeon).", "r²SCAN single point, 6 runs (80 atoms): 6 to 16 s each on 16 vCPUs (Intel Xeon).", "HSE06 single point, 6 runs (80 atoms): 14 to 35 s each on 16 vCPUs (Intel Xeon)."]}